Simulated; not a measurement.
{"material": "Fm-3m Cu(100) on C2/c CaGa₄O₇(110)", "family": "metals on semiconductors and insulators", "design": {"substrate": "CaGa4O7", "film": "Cu", "fit": 1}, "method": "One abrupt interface between two stoichiometric slabs in vacuum, at 0 K, with the film strained to the substrate. Indices are on the axes of each space group's standard setting. Each crystal was relaxed beforehand in r²SCAN+rVV10 in VASP. The learned potential PET-MAD ranked its faces and endings, and with D3 chose the arrangement, and but for magnetic metals and some other magnets set the film's thinning and inner displacements and each slab's far face, which DFT holds as they are. r²SCAN+rVV10 in our DFT code (PAW, 480 eV, dipole correction) relaxed up to 6 Å on each side of the interface, and the same atoms of each slab alone, for up to three pairs of endings. The values are those of the pair with the highest work of separation less the cost of its two cuts, which is the potential's less what the bare slabs gain in DFT. Band edges are those of the unstrained bulk crystals in HSE06, plus any spin–orbit shift from r²SCAN in VASP, lined up by the atoms' potentials in each slab's middle, and followed to the interface along any field there.", "check_against_measurements": {"summary": "The barriers were compared with published measurements on 249 pairs, whatever face was measured and with a pair's two barriers related by its measured gap, and were 0.45 eV off for electrons and 0.53 for holes (root mean square), with the largest misses on wide gaps. Their differences between two substrates under one metal beat predicting none, though for electrons only narrowly without the gaps of over 5 eV, but those between two metals on one substrate didn't: they were 0.44 eV off against 0.38, though 70% of those measured at 0.2 eV or more had the right sign. The works were compared with those of 62 pairs, mostly from liquid drops on ceramics or glass and then raised by 28% (the median by which the solid metals' calculated surface energies exceed their liquids' measured surface tensions), and were 0.76 J/m² too high on average, most of all on nitrides, SiC and diamond, and their differences were worse than predicting none (1.04 against 0.54 J/m²). The dipole is unchecked. Where two metals' barriers were calculated to differ by 0.65 eV or more, the measured difference was typically a third of that, so a ranking of metals is the calculation's, and may not hold in real contacts. The 25 electron barriers that were calculated at 0.6 eV or less, with 1.5 eV or more for holes, were 0.5 eV too low on average. About a fifth of the library was added after this comparison: most of its magnets, ordered alloys and semimetals, every crystal of over 24 atoms, and those with Pr, Nd or a noble gas. Eleven electron barriers with those metals, seven of them Cr's, were then 0.77 eV off, or 0.43 without Cr on BN, which was 2.2 eV too low. Three more were stopped unfinished.", "properties": {"electron barrier": {"bar": "missed, with an error in a change of substrate of 0.63 eV, against a bar of 0.40 and 1.31 for predicting no change", "least_change_taken_as_resolved": "0.65 eV"}, "hole barrier": {"bar": "missed, with an error in a change of substrate of 0.80 eV, against a bar of 0.40 and 1.71 for predicting no change", "least_change_taken_as_resolved": "0.8 eV"}}, "failed": {"a barrier's change between two metals on one substrate": "an error of 0.44 eV, against a bar of 0.40 and 0.38 for predicting no change", "work of separation": "an error in a change of 1.04 J/m², against a bar of 0.45 and 0.54 for predicting no change"}}, "warnings": ["Nothing tests how far the two crystals would react in time, or whether this interface could be grown. Other faces, endings or oxygen contents can give very different values."], "caution": "Some of these results are doubtful; see the notes after them.", "substrate": {"formula": "CaGa4O7", "space_group": "C2/c", "lattice_lengths_A": [13.099, 9.117, 5.619], "face": "(110)", "cells_in_the_ending": 1, "outer_planes_before_relaxing": "GaO, O at 0.7 Å, CaO at 1.1 Å, GaO at 1.5 Å", "on_the_relaxed_bare_face": "each element's outermost atom lies at a depth of 0.0 Å for O, 0.6 Å for Ga and 1.1 Å for Ca", "hse06_gap_eV": 4.48, "r2scan_rvv10_gap_without_spin_orbit_coupling_eV": 3.27, "spin_orbit_coupling_included": true, "bare_ionisation_energy_eV": 7.76, "bare_electron_affinity_eV": 3.28}, "film": {"formula": "Cu", "space_group": "Fm-3m", "lattice_lengths_A": [3.569, 3.569, 3.569], "face": "(100)", "cells_in_the_ending": 1, "outer_planes_before_relaxing": "Cu, Cu at 1.8 Å", "note": "The lattice lengths are the unstrained crystal's, and the bare levels the strained film's.", "bare_work_function_eV": 4.59}, "fit": "7 cells of Cu(100) on 1 of CaGa₄O₇(110), with [013] along [001], in 43.8 Å² and 121 atoms; the film is strained by +2.8% and −4.4% in the plane and +1.3% along its normal", "values": {"electron_barrier_eV": 1.4, "hole_barrier_eV": 3.08, "work_of_separation_J_per_m2": 1.52, "shortest_distance_across_A": 1.93, "interface_dipole_eV": -0.09}, "standard_errors": {}, "definitions": {"electron_barrier_eV": "The substrate's conduction edge less the Fermi level.", "hole_barrier_eV": "The Fermi level less the substrate's valence edge.", "work_of_separation_J_per_m2": "The energy to part the interface into two relaxed slabs, with the film still strained.", "shortest_distance_across_A": "The shortest distance between an atom of the substrate and one of the film.", "interface_dipole_eV": "How far joining raises the film's levels against the substrate's, from where a common vacuum level puts them."}, "search": ["the learned potential PET-MAD, with D3's dispersion, relaxed 32 placings, and has a work of separation of 1.68 J/m² for this one", "CaGa₄O₇ ends, before relaxing and in one cell of its face, in GaO, O at 0.7 Å, CaO at 1.1 Å, GaO at 1.5 Å"], "other_endings": [], "bonding": "shortest distance across 1.93 Å (Cu–O, the film's atom first); contacts within 1.17 times their covalent radii and 0.7 Å of both atoms' shortest: Cu–O 4.6 per nm² at 1.93–1.94 Å, Cu–Ga 6.8 per nm² at 2.47–2.66 Å, Cu–Ca 2.3 per nm² at 3.21 Å", "structure": {"cell_A": [[5.619, 0.0, 0.0], [-1.682, 7.8, 0.0], [0.0, 0.0, 48.0]], "symbols": "O Ga O O Ca O Ga Ga O O Ga O O Ga O O Ga Ga O Ca O O Ga O O Ga O O Ca O Ga Ga O O Ga O O Ga O O Ga Ga O Ca O O Ga O O Ga O O Ca O Ga Ga O O Ga O O Ga O O Ga Ga O Ca O O Ga O Cu Cu Cu Cu Cu Cu Cu Cu Cu Cu Cu Cu Cu Cu Cu Cu Cu Cu Cu Cu Cu Cu Cu Cu Cu Cu Cu Cu Cu Cu Cu Cu Cu Cu Cu Cu Cu Cu Cu Cu Cu Cu Cu Cu Cu Cu Cu Cu Cu", "substrate_atoms": 72, "positions_from_the_learned_potential_A": [[3.26, 6.1, 7.11], [-0.85, 5.44, 7.73], [2.58, 1.96, 7.81], [0.4, 6.65, 8.05], [0.82, 0.83, 8.23], [-0.76, 3.87, 8.59], [2.11, 6.28, 8.54], [3.13, 3.06, 9.04], [3.02, 7.57, 9.46], [2.03, 4.6, 9.41], [0.44, 3.84, 10.06], [0.77, 2.06, 10.22], [3.6, 2.49, 10.74], [4.11, 0.73, 10.87], [0.79, 7.77, 11.42], [-0.19, 4.8, 11.44], [1.3, 1.36, 11.83], [0.66, 6.13, 12.33], [5.26, 0.64, 12.35], [3.66, 3.85, 12.63], [2.39, 5.76, 12.82], [1.89, 2.44, 13.14], [3.47, 7.05, 13.6], [-0.42, 6.46, 13.79], [-0.69, 3.42, 14.51], [1.03, 2.84, 14.7], [2.62, 7.45, 15.16], [2.12, 4.12, 15.48], [0.85, 6.04, 15.67], [0.93, 1.45, 15.96], [3.84, 3.76, 15.97], [4.89, 0.71, 16.49], [-0.92, 5.11, 16.85], [3.73, 2.12, 16.9], [2.08, 1.38, 17.42], [0.85, 7.41, 17.57], [5.34, 0.01, 18.13], [4.11, 6.03, 18.28], [2.46, 5.29, 18.8], [1.49, 2.31, 18.86], [1.3, 6.7, 19.21], [2.35, 3.66, 19.73], [-0.35, 5.97, 19.74], [-0.28, 1.38, 20.03], [4.07, 3.29, 20.22], [1.89, 7.77, 20.54], [-0.46, 4.58, 21.0], [1.26, 3.99, 21.19], [0.99, 0.95, 21.91], [2.72, 0.37, 22.1], [4.3, 4.97, 22.56], [3.8, 1.65, 22.88], [2.53, 3.57, 23.07], [0.96, 6.74, 23.31], [-0.09, 1.29, 23.36], [-0.7, 6.05, 23.86], [0.74, 2.65, 24.24], [3.76, 7.45, 24.28], [2.12, 6.68, 24.77], [2.57, 4.93, 25.02], [-0.27, 5.35, 25.5], [0.14, 3.58, 25.66], [4.12, 2.86, 26.27], [1.47, 7.62, 26.15], [2.99, 4.3, 26.7], [3.95, 1.18, 27.06], [1.33, 3.52, 27.1], [-0.35, 6.8, 27.31], [0.03, 0.84, 27.59], [3.67, 5.31, 28.05], [1.03, 2.21, 28.39], [2.66, 1.23, 28.38], [1.64, 3.8, 40.89], [-0.09, 4.36, 39.15], [1.64, 3.8, 37.35], [-0.08, 4.36, 35.57], [1.64, 3.81, 33.79], [-0.11, 4.37, 32.03], [1.62, 3.83, 30.25], [0.36, 6.03, 40.89], [-1.37, 6.59, 39.15], [0.36, 6.03, 37.35], [-1.37, 6.59, 35.57], [0.36, 6.04, 33.8], [-1.39, 6.54, 31.98], [0.34, 6.01, 30.32], [0.76, 0.46, 40.89], [4.65, 1.02, 39.15], [0.76, 0.46, 37.35], [4.65, 1.02, 35.57], [0.75, 0.45, 33.78], [4.63, 1.02, 32.01], [0.72, 0.44, 30.31], [-0.53, 2.69, 40.89], [3.37, 3.25, 39.15], [-0.53, 2.69, 37.35], [3.37, 3.25, 35.57], [-0.52, 2.69, 33.79], [3.38, 3.29, 31.95], [-0.48, 2.73, 30.27], [3.81, 4.92, 40.89], [2.08, 5.48, 39.15], [3.81, 4.92, 37.35], [2.08, 5.48, 35.57], [3.81, 4.92, 33.8], [2.1, 5.45, 31.99], [3.79, 4.93, 29.93], [2.52, 7.15, 40.89], [0.8, 7.7, 39.15], [2.53, 7.15, 37.35], [0.8, 7.7, 35.57], [2.52, 7.14, 33.8], [0.8, 7.7, 32.01], [2.5, 7.1, 30.24], [2.92, 1.58, 40.89], [1.2, 2.13, 39.15], [2.92, 1.58, 37.35], [1.2, 2.13, 35.57], [2.93, 1.59, 33.78], [1.23, 2.14, 32.03], [3.0, 1.57, 30.25]], "relaxed_positions_A": [[3.26, 6.1, 7.11], [-0.85, 5.44, 7.73], [2.58, 1.96, 7.81], [0.4, 6.65, 8.05], [0.82, 0.83, 8.23], [-0.76, 3.87, 8.59], [2.11, 6.28, 8.54], [3.13, 3.06, 9.04], [3.02, 7.57, 9.46], [2.03, 4.6, 9.41], [0.44, 3.84, 10.06], [0.77, 2.06, 10.22], [3.6, 2.49, 10.74], [4.11, 0.73, 10.87], [0.79, 7.77, 11.42], [-0.19, 4.8, 11.44], [1.3, 1.36, 11.83], [0.66, 6.13, 12.33], [5.26, 0.64, 12.35], [3.66, 3.85, 12.63], [2.39, 5.76, 12.82], [1.89, 2.44, 13.14], [3.47, 7.05, 13.6], [-0.42, 6.46, 13.79], [-0.69, 3.42, 14.51], [1.03, 2.84, 14.7], [2.62, 7.45, 15.16], [2.12, 4.12, 15.48], [0.85, 6.04, 15.67], [0.93, 1.45, 15.96], [3.84, 3.76, 15.97], [4.89, 0.71, 16.49], [-0.92, 5.11, 16.85], [3.73, 2.12, 16.9], [2.08, 1.38, 17.42], [0.85, 7.41, 17.57], [5.34, 0.01, 18.13], [4.11, 6.03, 18.28], [2.46, 5.29, 18.8], [1.49, 2.31, 18.86], [1.3, 6.7, 19.21], [2.35, 3.66, 19.73], [-0.35, 5.97, 19.74], [-0.28, 1.38, 20.03], [4.07, 3.29, 20.22], [1.89, 7.77, 20.54], [-0.46, 4.58, 21.0], [1.26, 3.99, 21.19], [0.99, 0.95, 21.91], [2.72, 0.37, 22.1], [4.3, 4.97, 22.56], [3.8, 1.65, 22.88], [2.53, 3.57, 23.07], [0.95, 6.74, 23.3], [-0.09, 1.29, 23.36], [-0.7, 6.05, 23.86], [0.73, 2.66, 24.23], [3.76, 7.46, 24.28], [2.11, 6.68, 24.76], [2.58, 4.94, 25.0], [-0.25, 5.37, 25.49], [0.14, 3.59, 25.65], [4.12, 2.87, 26.23], [1.46, 7.63, 26.14], [2.99, 4.31, 26.69], [3.94, 1.19, 27.03], [1.32, 3.53, 27.09], [-0.35, 6.82, 27.31], [0.04, 0.86, 27.55], [3.69, 5.31, 28.02], [1.03, 2.21, 28.39], [2.67, 1.27, 28.35], [1.64, 3.79, 40.96], [-0.09, 4.35, 39.21], [1.64, 3.79, 37.42], [-0.08, 4.35, 35.64], [1.64, 3.8, 33.83], [-0.11, 4.36, 32.04], [1.62, 3.83, 30.26], [0.36, 6.02, 40.96], [-1.37, 6.58, 39.21], [0.36, 6.02, 37.42], [-1.37, 6.58, 35.64], [0.35, 6.02, 33.84], [-1.39, 6.53, 32.0], [0.34, 6.02, 30.34], [0.76, 0.45, 40.96], [4.65, 1.01, 39.21], [0.76, 0.45, 37.42], [4.65, 1.01, 35.64], [0.76, 0.44, 33.82], [4.64, 1.01, 32.04], [0.72, 0.43, 30.34], [-0.53, 2.68, 40.96], [3.37, 3.23, 39.21], [-0.53, 2.68, 37.42], [3.37, 3.24, 35.64], [-0.52, 2.68, 33.83], [3.38, 3.28, 31.96], [-0.48, 2.7, 30.28], [3.81, 4.91, 40.96], [2.08, 5.46, 39.21], [3.81, 4.91, 37.42], [2.08, 5.46, 35.64], [3.81, 4.9, 33.84], [2.1, 5.43, 32.02], [3.8, 4.92, 29.92], [2.52, 7.14, 40.96], [0.8, 7.69, 39.21], [2.53, 7.14, 37.42], [0.8, 7.69, 35.64], [2.52, 7.12, 33.83], [0.8, 7.69, 32.04], [2.51, 7.09, 30.27], [2.92, 1.56, 40.96], [1.2, 2.12, 39.21], [2.93, 1.56, 37.42], [1.2, 2.12, 35.64], [2.93, 1.58, 33.83], [1.23, 2.13, 32.04], [3.0, 1.54, 30.25]], "largest_force_eV_per_A": 0.044}, "notes_on_the_results": {"known_limit": "Against measurements of liquid metals on crystals with a gap, this method's works of separation did worse than predicting no change. They are those of ideal, clean faces, and can be many times the measured ones, above all on diamond, SiC and nitrides. "}, "run_times": ["structure search with the learned potential PET-MAD and D3 (121 atoms): 361 s on 16 vCPUs (AMD EPYC).", "r²SCAN+rVV10 potentials and edges of a bulk crystal in our DFT code (24 atoms): 10 s on 16 vCPUs (AMD EPYC).", "HSE06 band edges of a bulk crystal in our DFT code (24 atoms): 11 s on 60 vCPUs (AMD EPYC).", "r²SCAN+rVV10 relaxation of a slab in our DFT code, 3 runs (49 to 121 atoms): 83 to 504 s each on 16 vCPUs (Intel Xeon).", "r²SCAN+rVV10 single point of a slab in our DFT code, 3 runs (49 to 121 atoms): 82 to 387 s each on 16 vCPUs (AMD EPYC, Intel Xeon)."]}